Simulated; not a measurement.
{"formula": "SrIrAl3", "space_group": "Imma", "property": "plasma frequency and Fermi velocity", "method": {"name": "r²SCAN", "program": "The DFT code and BoltzTraP2 26.3.1", "known_error": "In our tests on 28 metals, its plasma frequencies missed the measured ones by 13% in the median and were mostly too high, most of all in the magnets Fe and FeSn, at 1.7 and 2.6 times the measured."}, "notes": ["BoltzTraP2 interpolated the bands from 463 irreducible k-points. The sums over the Fermi surface are at 300 K, without spin–orbit coupling. The plasma frequency is Drude's, unscreened. All electrons are taken to have one mean free path λ, which isn't calculated. Correlations that make electrons heavier are left out."], "structure": {"cell": {"a": 6.191, "b": 9.609, "c": 7.202}, "sites": [["Sr", "4e", 0, 0.25, 0.4003], ["Ir", "4a", 0, 0, 0], ["Al", "4e", 0, 0.25, 0.9161], ["Al", "8g", 0.25, 0.553, 0.25]], "relaxed_in": "r²SCAN", "starting_structure": "a guess, made by putting other elements into a known structure and scaling its cell"}, "values": {"plasma_frequency_eV": 1.91, "rms_fermi_velocity_1e5_m_per_s": 3.37, "resistivity_times_mean_free_path_1e-16_ohm_m2": 47.1, "lowest_plasma_frequency_eV": 1.67, "highest_plasma_frequency_eV": 2.05, "resistivity_times_mean_free_path_along_best_axis_1e-16_ohm_m2": 40.0, "resistivity_times_mean_free_path_along_worst_axis_1e-16_ohm_m2": 62.1}, "ground_state": {"method": "r²SCAN", "program": "dft", "energy_above_hull_meV_per_atom": 70, "magnetic_order": "none"}, "notes_on_the_results": {"notes": ["The plasma frequency is 2.05 eV along b, 2.00 along a and 1.67 along c, with a root mean square of 1.91. On their own k-mesh, these sums have 0.26 states per eV and atom at the Fermi level.", "The resistivity times λ is 40.0 × 10⁻¹⁶ Ω m² along b, 44.4 along a and 62.1 along c, with a harmonic mean of 47.1."]}, "run_times": {"this_property": ["r²SCAN single point with band energies, 5 runs (10 atoms, 240 k-points): from 8 s (bands at 188 k-points) to 20 s (bands at 320 k-points) on 16 vCPUs (AMD EPYC), summing to 64 s.", "BoltzTraP2, band interpolation and Boltzmann transport, 3 runs (10 atoms, 3 bands): from 2 s (72 irreducible k-points) to 5 s (463 irreducible k-points) on 4 vCPUs (AMD EPYC), summing to 10 s.", "Together these used 18 vCPU-minutes."]}}